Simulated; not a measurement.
{"material": "Fm-3m Ir(111) on P3₁21 Se(10-10)", "family": "metals on semiconductors and insulators", "design": {"substrate": "Se", "film": "Ir", "fit": 1}, "method": "One abrupt interface between two stoichiometric slabs in vacuum, at 0 K, with the film strained to the substrate. Indices are on the axes of each space group's standard setting. Each crystal was relaxed beforehand in r²SCAN+rVV10 in VASP. The learned potential PET-MAD ranked its faces and endings, and with D3 chose the arrangement, and but for magnetic metals and some other magnets set the film's thinning and inner displacements and each slab's far face, which DFT holds as they are. r²SCAN+rVV10 in our DFT code (PAW, 480 eV, dipole correction) relaxed up to 6 Å on each side of the interface, and the same atoms of each slab alone, for up to three pairs of endings. The values are those of the pair with the highest work of separation less the cost of its two cuts, which is the potential's less what the bare slabs gain in DFT. Band edges are those of the unstrained bulk crystals in HSE06, plus any spin–orbit shift from r²SCAN in VASP, lined up by the atoms' potentials in each slab's middle, and followed to the interface along any field there.", "check_against_measurements": {"summary": "The barriers were compared with published measurements on 249 pairs, whatever face was measured and with a pair's two barriers related by its measured gap, and were 0.45 eV off for electrons and 0.53 for holes (root mean square), with the largest misses on wide gaps. Their differences between two substrates under one metal beat predicting none, though for electrons only narrowly without the gaps of over 5 eV, but those between two metals on one substrate didn't: they were 0.44 eV off against 0.38, though 70% of those measured at 0.2 eV or more had the right sign. The works were compared with those of 62 pairs, mostly from liquid drops on ceramics or glass and then raised by 28% (the median by which the solid metals' calculated surface energies exceed their liquids' measured surface tensions), and were 0.76 J/m² too high on average, most of all on nitrides, SiC and diamond, and their differences were worse than predicting none (1.04 against 0.54 J/m²). The dipole is unchecked. Where two metals' barriers were calculated to differ by 0.65 eV or more, the measured difference was typically a third of that, so a ranking of metals is the calculation's, and may not hold in real contacts. The 25 electron barriers that were calculated at 0.6 eV or less, with 1.5 eV or more for holes, were 0.5 eV too low on average. About a fifth of the library was added after this comparison: most of its magnets, ordered alloys and semimetals, every crystal of over 24 atoms, and those with Pr, Nd or a noble gas. Eleven electron barriers with those metals, seven of them Cr's, were then 0.77 eV off, or 0.43 without Cr on BN, which was 2.2 eV too low. Three more were stopped unfinished.", "properties": {"electron barrier": {"bar": "missed, with an error in a change of substrate of 0.63 eV, against a bar of 0.40 and 1.31 for predicting no change", "least_change_taken_as_resolved": "0.65 eV"}, "hole barrier": {"bar": "missed, with an error in a change of substrate of 0.80 eV, against a bar of 0.40 and 1.71 for predicting no change", "least_change_taken_as_resolved": "0.8 eV"}}, "failed": {"a barrier's change between two metals on one substrate": "an error of 0.44 eV, against a bar of 0.40 and 0.38 for predicting no change", "work of separation": "an error in a change of 1.04 J/m², against a bar of 0.45 and 0.54 for predicting no change"}}, "known_limit": "Against measurements of liquid metals on crystals with a gap, this method's works of separation did worse than predicting no change. They are those of ideal, clean faces, and can be many times the measured ones, above all on diamond, SiC and nitrides.", "warnings": ["Nothing tests how far the two crystals would react in time, or whether this interface could be grown. Other faces, endings or oxygen contents can give very different values."], "caution": "Some of these results are doubtful; see the notes after them.", "substrate": {"formula": "Se", "space_group": "P3_121", "lattice_lengths_A": [4.312, 4.312, 5.031], "face": "(10-10)", "cells_in_the_ending": 1, "outer_planes_before_relaxing": "Se, Se at 0.9 Å, Se at 1.7 Å", "hse06_gap_eV": 1.57, "r2scan_rvv10_gap_without_spin_orbit_coupling_eV": 1.09, "spin_orbit_coupling_included": true, "bare_ionisation_energy_eV": 5.42, "bare_electron_affinity_eV": 3.84}, "film": {"formula": "Ir", "space_group": "Fm-3m", "lattice_lengths_A": [3.833, 3.833, 3.833], "face": "(111)", "cells_in_the_ending": 1, "outer_planes_before_relaxing": "Ir, Ir at 2.2 Å", "note": "The lattice lengths are the unstrained crystal's, and the bare levels the strained film's.", "bare_work_function_eV": 5.57}, "fit": "13 cells of Ir(111) on 4 of Se(10-10), with [13-4] along [2-42-3], in 86.8 Å² and 150 atoms; the film is strained by +3.0% and +1.9% in the plane and −1.1% along its normal", "values": {"electron_barrier_eV": 1.14, "hole_barrier_eV": 0.43, "work_of_separation_J_per_m2": 2.46, "shortest_distance_across_A": 2.39, "interface_dipole_eV": 0.58}, "standard_errors": {}, "definitions": {"electron_barrier_eV": "The substrate's conduction edge less the Fermi level.", "hole_barrier_eV": "The Fermi level less the substrate's valence edge.", "work_of_separation_J_per_m2": "The energy to part the interface into two relaxed slabs, with the film still strained.", "shortest_distance_across_A": "The shortest distance between an atom of the substrate and one of the film.", "interface_dipole_eV": "How far joining raises the film's levels against the substrate's, from where a common vacuum level puts them."}, "search": ["the learned potential PET-MAD, with D3's dispersion, relaxed 32 placings, and has a work of separation of 2.35 J/m² for this one", "Se ends, before relaxing and in one cell of its face, in Se, Se at 0.9 Å, Se at 1.7 Å"], "other_endings": [], "bonding": "shortest distance across 2.39 Å (Ir–Se, the film's atom first); contacts within 1.17 times their covalent radii and 0.7 Å of both atoms' shortest: Ir–Se 19.6 per nm² at 2.39–3.02 Å", "structure": {"cell_A": [[8.624, 5.031, 0.0], [-8.624, 5.031, 0.0], [0.0, 0.0, 48.0]], "symbols": "Se Se Se Se Se Se Se Se Se Se Se Se Se Se Se Se Se Se Se Se Se Se Se Se Se Se Se Se Se Se Se Se Se Se Se Se Se Se Se Se Se Se Se Se Se Se Se Se Se Se Se Se Se Se Se Se Se Se Se Se Se Se Se Se Se Se Se Se Se Se Se Se Ir Ir Ir Ir Ir Ir Ir Ir Ir Ir Ir Ir Ir Ir Ir Ir Ir Ir Ir Ir Ir Ir Ir Ir Ir Ir Ir Ir Ir Ir Ir Ir Ir Ir Ir Ir Ir Ir Ir Ir Ir Ir Ir Ir Ir Ir Ir Ir Ir Ir Ir Ir Ir Ir Ir Ir Ir Ir Ir Ir Ir Ir Ir Ir Ir Ir Ir Ir Ir Ir Ir Ir Ir Ir Ir Ir Ir Ir", "substrate_atoms": 72, "positions_from_the_learned_potential_A": [[-1.71, 4.93, 7.25], [-3.13, 6.63, 8.03], [-1.69, 8.29, 8.95], [-3.86, 5.02, 11.13], [-0.98, 6.71, 11.98], [4.8, 3.35, 12.83], [-1.66, 5.03, 14.86], [-3.14, 6.71, 15.71], [-1.66, 8.39, 16.56], [-3.82, 5.03, 18.6], [-0.98, 6.71, 19.45], [4.8, 3.35, 20.3], [-1.66, 5.03, 22.33], [-3.1, 6.68, 23.29], [-1.68, 8.4, 24.06], [-5.64, 5.91, 27.38], [-2.66, 6.86, 28.08], [3.41, 3.76, 27.78], [-6.02, 4.93, 7.25], [1.18, 1.6, 8.03], [2.62, 3.26, 8.95], [-8.17, 5.02, 11.13], [-5.29, 6.71, 11.98], [0.49, 3.35, 12.83], [-5.98, 5.03, 14.86], [1.17, 1.68, 15.71], [2.65, 3.35, 16.56], [-8.13, 5.03, 18.6], [-5.29, 6.71, 19.45], [0.49, 3.35, 20.3], [-5.98, 5.03, 22.33], [1.16, 1.67, 23.07], [2.52, 3.36, 24.02], [-0.63, 0.96, 25.95], [0.54, 2.35, 27.37], [-1.09, 4.25, 27.61], [2.6, 4.93, 7.25], [1.18, 6.63, 8.03], [2.62, 8.29, 8.95], [0.46, 5.02, 11.13], [3.33, 6.71, 11.98], [0.49, 8.39, 12.83], [2.65, 5.03, 14.86], [1.17, 6.71, 15.71], [2.65, 8.39, 16.56], [0.49, 5.03, 18.6], [3.33, 6.71, 19.45], [0.49, 8.39, 20.3], [2.65, 5.03, 22.33], [1.18, 6.73, 23.15], [2.56, 8.42, 24.06], [-0.21, 5.76, 26.02], [1.64, 6.97, 27.32], [-0.46, 9.05, 28.01], [6.91, 4.93, 7.25], [5.5, 6.63, 8.03], [-1.69, 3.26, 8.95], [4.77, 5.02, 11.13], [-0.98, 1.68, 11.98], [-3.82, 3.35, 12.83], [6.96, 5.03, 14.86], [5.49, 6.71, 15.71], [-1.66, 3.35, 16.56], [4.8, 5.03, 18.6], [-0.98, 1.68, 19.45], [-3.82, 3.35, 20.3], [6.96, 5.03, 22.33], [5.52, 6.7, 23.21], [-1.64, 3.34, 24.03], [3.3, 5.66, 26.2], [5.75, 6.4, 28.07], [-4.79, 3.71, 27.5], [1.15, 5.11, 40.75], [0.05, 6.27, 38.62], [-0.39, 4.73, 36.44], [1.15, 5.11, 34.24], [0.06, 6.29, 32.02], [-0.38, 4.71, 29.87], [3.81, 4.34, 40.75], [2.7, 5.5, 38.62], [2.27, 3.95, 36.44], [3.81, 4.34, 34.22], [2.69, 5.52, 32.06], [2.26, 4.02, 29.88], [3.14, 7.05, 40.75], [2.04, 8.21, 38.62], [1.6, 6.66, 36.44], [3.15, 7.04, 34.23], [2.05, 8.2, 32.04], [1.63, 6.65, 29.75], [-2.16, 8.6, 40.75], [5.36, 4.73, 38.62], [4.92, 3.18, 36.44], [-2.15, 8.61, 34.2], [5.36, 4.71, 32.03], [4.87, 3.2, 29.77], [5.8, 6.27, 40.75], [-3.93, 2.4, 38.62], [4.26, 5.89, 36.44], [5.81, 6.27, 34.23], [-3.94, 2.42, 32.08], [4.26, 5.94, 29.92], [-3.49, 3.95, 40.75], [-4.59, 5.11, 38.62], [-5.03, 3.57, 36.44], [-3.48, 3.95, 34.22], [-4.59, 5.12, 32.07], [-5.02, 3.58, 29.89], [0.49, 7.82, 40.75], [-0.61, 8.98, 38.62], [-1.05, 7.44, 36.44], [0.51, 7.82, 34.25], [-0.6, 8.98, 32.06], [-1.03, 7.41, 29.81], [-0.17, 0.47, 40.75], [-1.28, 1.63, 38.62], [6.91, 5.12, 36.44], [-0.16, 0.48, 34.21], [-1.24, 1.63, 32.05], [6.93, 5.14, 29.8], [-0.84, 3.18, 40.75], [-1.94, 4.34, 38.62], [-2.38, 2.79, 36.44], [-0.83, 3.17, 34.25], [-1.91, 4.35, 32.09], [-2.35, 2.82, 29.93], [-1.5, 5.89, 40.75], [-2.6, 7.05, 38.62], [-3.04, 5.5, 36.44], [-1.48, 5.91, 34.25], [-2.6, 7.06, 32.07], [-3.04, 5.45, 29.95], [-6.14, 4.73, 40.75], [1.38, 0.86, 38.62], [0.94, 9.37, 36.44], [-6.15, 4.72, 34.23], [1.39, 0.88, 32.04], [0.96, 9.38, 29.91], [1.82, 2.4, 40.75], [0.71, 3.56, 38.62], [0.28, 2.02, 36.44], [1.83, 2.42, 34.23], [0.74, 3.59, 32.04], [0.33, 2.05, 29.83], [-4.15, 6.66, 40.75], [3.37, 2.79, 38.62], [-5.69, 6.28, 36.44], [-4.15, 6.67, 34.22], [3.37, 2.78, 32.03], [-5.71, 6.22, 29.83]], "relaxed_positions_A": [[-1.71, 4.93, 7.25], [-3.13, 6.63, 8.03], [-1.69, 8.29, 8.95], [-3.86, 5.02, 11.13], [-0.98, 6.71, 11.98], [4.8, 3.35, 12.83], [-1.66, 5.03, 14.86], [-3.14, 6.71, 15.71], [-1.66, 8.39, 16.56], [-3.82, 5.03, 18.6], [-0.98, 6.71, 19.45], [4.8, 3.35, 20.3], [-1.66, 5.03, 22.33], [-3.11, 6.7, 23.26], [-1.66, 8.4, 24.06], [-5.61, 5.94, 27.37], [-2.66, 6.89, 28.06], [3.39, 3.8, 27.79], [-6.02, 4.93, 7.25], [1.18, 1.6, 8.03], [2.62, 3.26, 8.95], [-8.17, 5.02, 11.13], [-5.29, 6.71, 11.98], [0.49, 3.35, 12.83], [-5.98, 5.03, 14.86], [1.17, 1.68, 15.71], [2.65, 3.35, 16.56], [-8.13, 5.03, 18.6], [-5.29, 6.71, 19.45], [0.49, 3.35, 20.3], [-5.98, 5.03, 22.33], [1.13, 1.66, 23.05], [2.44, 3.37, 24.04], [-0.67, 0.97, 25.96], [0.52, 2.36, 27.38], [-1.11, 4.26, 27.58], [2.6, 4.93, 7.25], [1.18, 6.63, 8.03], [2.62, 8.29, 8.95], [0.46, 5.02, 11.13], [3.33, 6.71, 11.98], [0.49, 8.39, 12.83], [2.65, 5.03, 14.86], [1.17, 6.71, 15.71], [2.65, 8.39, 16.56], [0.49, 5.03, 18.6], [3.33, 6.71, 19.45], [0.49, 8.39, 20.3], [2.65, 5.03, 22.33], [1.16, 6.73, 23.11], [2.54, 8.42, 24.05], [-0.27, 5.77, 26.0], [1.64, 6.96, 27.33], [-0.42, 9.04, 28.02], [6.91, 4.93, 7.25], [5.5, 6.63, 8.03], [-1.69, 3.26, 8.95], [4.77, 5.02, 11.13], [-0.98, 1.68, 11.98], [-3.82, 3.35, 12.83], [6.96, 5.03, 14.86], [5.49, 6.71, 15.71], [-1.66, 3.35, 16.56], [4.8, 5.03, 18.6], [-0.98, 1.68, 19.45], [-3.82, 3.35, 20.3], [6.96, 5.03, 22.33], [5.51, 6.7, 23.2], [-1.64, 3.35, 24.04], [3.31, 5.67, 26.18], [5.75, 6.39, 28.09], [-4.84, 3.71, 27.48], [1.16, 5.11, 40.73], [0.06, 6.27, 38.6], [-0.38, 4.72, 36.42], [1.15, 5.1, 34.23], [0.06, 6.28, 32.02], [-0.38, 4.7, 29.87], [3.82, 4.33, 40.73], [2.71, 5.49, 38.6], [2.27, 3.95, 36.42], [3.82, 4.35, 34.21], [2.7, 5.52, 32.06], [2.25, 4.02, 29.89], [3.15, 7.04, 40.73], [2.05, 8.2, 38.6], [1.61, 6.66, 36.42], [3.16, 7.04, 34.23], [2.06, 8.2, 32.03], [1.63, 6.65, 29.75], [-2.16, 8.59, 40.73], [5.37, 4.72, 38.6], [4.93, 3.18, 36.42], [-2.15, 8.6, 34.21], [5.39, 4.71, 32.04], [4.89, 3.21, 29.79], [5.81, 6.27, 40.73], [-3.92, 2.4, 38.6], [4.26, 5.88, 36.42], [5.82, 6.27, 34.22], [-3.93, 2.4, 32.07], [4.26, 5.93, 29.94], [-3.48, 3.95, 40.73], [-4.59, 5.11, 38.6], [-5.02, 3.56, 36.42], [-3.47, 3.95, 34.22], [-4.58, 5.11, 32.05], [-5.01, 3.59, 29.87], [0.5, 7.82, 40.73], [-0.61, 8.98, 38.6], [-1.04, 7.43, 36.42], [0.52, 7.81, 34.24], [-0.6, 8.98, 32.06], [-1.02, 7.4, 29.83], [-0.16, 0.46, 40.73], [-1.27, 1.62, 38.6], [6.92, 5.11, 36.42], [-0.16, 0.47, 34.22], [-1.24, 1.63, 32.05], [6.93, 5.13, 29.8], [-0.83, 3.17, 40.73], [-1.93, 4.33, 38.6], [-2.37, 2.79, 36.42], [-0.82, 3.17, 34.24], [-1.9, 4.34, 32.08], [-2.35, 2.82, 29.93], [-1.49, 5.88, 40.73], [-2.6, 7.04, 38.6], [-3.03, 5.5, 36.42], [-1.48, 5.91, 34.24], [-2.6, 7.06, 32.06], [-3.03, 5.45, 29.95], [-6.14, 4.72, 40.73], [1.38, 0.85, 38.6], [0.95, 9.37, 36.42], [-6.14, 4.72, 34.23], [1.41, 0.87, 32.03], [0.98, 9.37, 29.93], [1.83, 2.4, 40.73], [0.72, 3.56, 38.6], [0.28, 2.01, 36.42], [1.84, 2.42, 34.22], [0.74, 3.57, 32.03], [0.34, 2.04, 29.82], [-4.15, 6.66, 40.73], [3.38, 2.79, 38.6], [-5.69, 6.27, 36.42], [-4.15, 6.66, 34.22], [3.37, 2.78, 32.03], [-5.7, 6.21, 29.82]], "largest_force_eV_per_A": 0.035}, "notes_on_the_results": {"warnings": ["The joined cell has rearranged, moving an atom of Se in Se by 2.9 Å, and another search could end elsewhere.", "The crystals have begun to react or mix, and the values include that. These atoms have lost at least half of their shortest bonds to their own crystal, and are bonded to the other: 2 Se of Se (from Se to Ir)."]}, "run_times": ["structure search with the learned potential PET-MAD and D3 (150 atoms): 427 s on 16 vCPUs (AMD EPYC).", "r²SCAN+rVV10 potentials and edges of a bulk crystal in our DFT code (3 atoms): 14 s on 16 vCPUs (Intel Xeon).", "HSE06 band edges of a bulk crystal in our DFT code (3 atoms): 12 s on 16 vCPUs (AMD EPYC).", "r²SCAN+rVV10 relaxation of a slab in our DFT code, 3 runs (72 to 150 atoms): 59 to 419 s each on 16 vCPUs (AMD EPYC, Intel Xeon).", "r²SCAN+rVV10 single point of a slab in our DFT code (150 atoms): 770 s on 60 vCPUs (AMD EPYC).", "r²SCAN+rVV10 single point of a slab in our DFT code, 2 runs (72 to 78 atoms): 43 to 144 s each on 16 vCPUs (AMD EPYC)."]}